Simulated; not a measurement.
{"material": "Fm-3m HoAs(100) on P-3m1 Ba₅Ta₄O₁₅(0001)", "family": "metals on semiconductors and insulators", "design": {"substrate": "Ba5Ta4O15", "film": "HoAs", "fit": 1}, "method": "One abrupt interface between two stoichiometric slabs in vacuum, at 0 K, with the film strained to the substrate. Indices are on the axes of each space group's standard setting. Each crystal was relaxed beforehand in r²SCAN+rVV10 in VASP. The learned potential PET-MAD ranked its faces and endings, and with D3 chose the arrangement, and but for magnetic metals and some other magnets set the film's thinning and inner displacements and each slab's far face, which DFT holds as they are. r²SCAN+rVV10 in our DFT code (PAW, 480 eV, dipole correction) relaxed up to 6 Å on each side of the interface, and the same atoms of each slab alone, for up to three pairs of endings. The values are those of the pair with the highest work of separation less the cost of its two cuts, which is the potential's less what the bare slabs gain in DFT. Band edges are those of the unstrained bulk crystals in HSE06, plus any spin–orbit shift from r²SCAN in VASP, lined up by the atoms' potentials in each slab's middle, and followed to the interface along any field there.", "check_against_measurements": {"summary": "The barriers were compared with published measurements on 249 pairs, whatever face was measured and with a pair's two barriers related by its measured gap, and were 0.45 eV off for electrons and 0.53 for holes (root mean square), with the largest misses on wide gaps. Their differences between two substrates under one metal beat predicting none, though for electrons only narrowly without the gaps of over 5 eV, but those between two metals on one substrate didn't: they were 0.44 eV off against 0.38, though 70% of those measured at 0.2 eV or more had the right sign. The works were compared with those of 62 pairs, mostly from liquid drops on ceramics or glass and then raised by 28% (the median by which the solid metals' calculated surface energies exceed their liquids' measured surface tensions), and were 0.76 J/m² too high on average, most of all on nitrides, SiC and diamond, and their differences were worse than predicting none (1.04 against 0.54 J/m²). The dipole is unchecked. Where two metals' barriers were calculated to differ by 0.65 eV or more, the measured difference was typically a third of that, so a ranking of metals is the calculation's, and may not hold in real contacts. The 25 electron barriers that were calculated at 0.6 eV or less, with 1.5 eV or more for holes, were 0.5 eV too low on average. About a fifth of the library was added after this comparison: most of its magnets, ordered alloys and semimetals, every crystal of over 24 atoms, and those with Pr, Nd or a noble gas. Eleven electron barriers with those metals, seven of them Cr's, were then 0.77 eV off, or 0.43 without Cr on BN, which was 2.2 eV too low. Three more were stopped unfinished.", "properties": {"electron barrier": {"bar": "missed, with an error in a change of substrate of 0.63 eV, against a bar of 0.40 and 1.31 for predicting no change", "least_change_taken_as_resolved": "0.65 eV"}, "hole barrier": {"bar": "missed, with an error in a change of substrate of 0.80 eV, against a bar of 0.40 and 1.71 for predicting no change", "least_change_taken_as_resolved": "0.8 eV"}}, "failed": {"a barrier's change between two metals on one substrate": "an error of 0.44 eV, against a bar of 0.40 and 0.38 for predicting no change", "work of separation": "an error in a change of 1.04 J/m², against a bar of 0.45 and 0.54 for predicting no change"}}, "known_limit": "Against measurements of liquid metals on crystals with a gap, this method's works of separation did worse than predicting no change. They are those of ideal, clean faces, and can be many times the measured ones, above all on diamond, SiC and nitrides. Where our DFT code holds a lanthanide's 4f shell in the core, it uses pslibrary's PAW files with an added f projector. That projector was set by agreement with VASP, so a repeat in VASP isn't wholly independent.", "warnings": ["The 4f electrons of Ho are held in the core, as for a trivalent atom, by pslibrary's PAW files with an added f projector that was set by agreement with VASP.", "Nothing tests how far the two crystals would react in time, or whether this interface could be grown. Other faces, endings or oxygen contents can give very different values."], "caution": "Some of these results are doubtful; see the notes after them.", "substrate": {"formula": "Ba5Ta4O15", "space_group": "P-3m1", "lattice_lengths_A": [5.779, 5.779, 11.782], "face": "(0001)", "cells_in_the_ending": 1, "outer_planes_before_relaxing": "Ba, O₃ at 0.5 Å, Ta at 1.4 Å, BaO₃ at 2.8 Å", "on_the_relaxed_bare_face": "each element's outermost atom lies at a depth of 0.0 Å for Ba, 0.3 Å for O and 1.2 Å for Ta", "hse06_gap_eV": 4.35, "r2scan_rvv10_gap_without_spin_orbit_coupling_eV": 3.53, "spin_orbit_coupling_included": true, "bare_ionisation_energy_eV": 5.79, "bare_electron_affinity_eV": 1.44}, "film": {"formula": "HoAs", "space_group": "Fm-3m", "lattice_lengths_A": [5.763, 5.763, 5.763], "face": "(100)", "cells_in_the_ending": 1, "outer_planes_before_relaxing": "HoAs, HoAs at 2.9 Å", "on_the_relaxed_bare_face": "each element's outermost atom lies at a depth of 0.0 Å for As and 0.2 Å for Ho", "note": "The lattice lengths are the unstrained crystal's, and the bare levels the strained film's.", "bare_work_function_eV": 4.08}, "fit": "5 cells of HoAs(100) on 3 of Ba₅Ta₄O₁₅(0001), with [001] along [11-20], in 86.8 Å² and 184 atoms; the film is strained by +4.2% and +0.3% in the plane and −0.4% along its normal", "values": {"electron_barrier_eV": 0.56, "hole_barrier_eV": 3.79, "work_of_separation_J_per_m2": 0.47, "shortest_distance_across_A": 2.43, "interface_dipole_eV": 2.09}, "standard_errors": {}, "definitions": {"electron_barrier_eV": "The substrate's conduction edge less the Fermi level.", "hole_barrier_eV": "The Fermi level less the substrate's valence edge.", "work_of_separation_J_per_m2": "The energy to part the interface into two relaxed slabs, with the film still strained.", "shortest_distance_across_A": "The shortest distance between an atom of the substrate and one of the film.", "interface_dipole_eV": "How far joining raises the film's levels against the substrate's, from where a common vacuum level puts them."}, "search": ["the learned potential PET-MAD, with D3's dispersion, relaxed 32 placings, and has a work of separation of 0.52 J/m² for this one", "Ba₅Ta₄O₁₅ ends, before relaxing and in one cell of its face, in Ba, O₃ at 0.5 Å, Ta at 1.4 Å, BaO₃ at 2.8 Å", "HoAs ends, before relaxing and in one cell of its face, in HoAs, HoAs at 2.9 Å", "the potential has no spin, and was given Y in place of Ho"], "other_endings": [], "bonding": "shortest distance across 2.43 Å (Ho–O, the film's atom first); contacts within 1.17 times their covalent radii and 0.7 Å of both atoms' shortest: Ho–O 2.3 per nm² at 2.43–2.44 Å, As–Ba 5.8 per nm² at 3.27–3.91 Å, Ho–Ba 3.5 per nm² at 3.56–3.67 Å", "structure": {"cell_A": [[5.779, 0.0, 0.0], [-2.889, 15.014, 0.0], [0.0, 0.0, 48.0]], "symbols": "Ba O O O Ta Ba O O O Ta Ba O O O Ta O O O Ba Ta O O O Ba Ba O O O Ta Ba O O O Ta Ba O O O Ta O O O Ba Ta O O O Ba Ba O O O Ta Ba O O O Ta Ba O O O Ta O O O Ba Ta O O O Ba Ba O O O Ta Ba O O O Ta Ba O O O Ta O O O Ba Ta O O O Ba Ba O O O Ta Ba O O O Ta Ba O O O Ta O O O Ba Ta O O O Ba Ba O O O Ta Ba O O O Ta Ba O O O Ta O O O Ba Ta O O O Ba Ho As Ho As Ho As Ho As Ho As Ho As Ho As Ho As Ho As Ho As Ho As Ho As Ho As Ho As Ho As Ho As Ho As Ho As Ho As Ho As", "substrate_atoms": 144, "positions_from_the_learned_potential_A": [[0.0, 3.34, 7.42], [2.89, 3.37, 7.74], [1.41, 0.82, 7.74], [4.36, 0.81, 7.74], [5.78, 0.0, 8.59], [2.89, 1.67, 9.75], [-0.0, 1.7, 10.06], [1.42, 4.15, 10.06], [4.37, 4.15, 10.05], [-0.0, 3.34, 11.1], [0.0, 0.0, 12.32], [4.33, 2.5, 12.32], [1.44, 2.5, 12.32], [-0.0, 5.0, 12.32], [2.89, 1.67, 13.55], [2.89, 3.32, 14.58], [1.46, 0.84, 14.58], [4.32, 0.84, 14.58], [-0.0, 3.34, 14.82], [0.0, 0.0, 16.03], [-0.0, 1.64, 16.88], [1.47, 4.18, 16.88], [4.31, 4.18, 16.88], [2.89, 1.67, 17.41], [-0.0, 3.34, 19.02], [2.89, 3.36, 19.55], [1.42, 0.82, 19.55], [4.36, 0.82, 19.55], [0.0, 0.0, 20.4], [2.89, 1.67, 21.61], [-0.0, 1.68, 21.85], [1.43, 4.16, 21.85], [4.35, 4.16, 21.85], [-0.0, 3.34, 22.88], [0.0, 0.0, 24.11], [4.33, 2.5, 24.11], [1.44, 2.5, 24.11], [-0.0, 5.0, 24.11], [2.9, 1.65, 25.32], [2.79, 3.27, 26.44], [1.54, 0.76, 26.46], [4.37, 0.89, 26.3], [-0.01, 3.33, 26.59], [2.88, 14.99, 27.9], [-0.01, 1.66, 28.62], [1.63, 4.41, 29.17], [4.37, 4.21, 28.51], [2.88, 1.72, 28.85], [2.89, 8.35, 7.42], [0.0, 8.38, 7.74], [4.3, 5.83, 7.74], [1.47, 5.81, 7.74], [2.89, 5.01, 8.59], [-0.0, 6.67, 9.75], [2.89, 6.71, 10.06], [-1.47, 9.16, 10.06], [1.48, 9.16, 10.05], [2.89, 8.34, 11.1], [2.89, 5.0, 12.32], [1.44, 7.51, 12.32], [-1.44, 7.51, 12.32], [2.89, 10.01, 12.32], [-0.0, 6.67, 13.55], [-0.0, 8.32, 14.58], [4.35, 5.85, 14.58], [1.43, 5.85, 14.58], [2.89, 8.34, 14.82], [2.89, 5.0, 16.03], [2.89, 6.65, 16.88], [-1.42, 9.19, 16.88], [1.42, 9.19, 16.88], [-0.0, 6.67, 17.41], [2.89, 8.34, 19.02], [-0.0, 8.37, 19.55], [4.31, 5.83, 19.55], [1.47, 5.83, 19.55], [2.89, 5.0, 20.4], [-0.0, 6.67, 21.61], [2.89, 6.69, 21.85], [-1.46, 9.17, 21.85], [1.46, 9.17, 21.85], [2.89, 8.34, 22.88], [2.89, 5.0, 24.11], [1.44, 7.51, 24.11], [-1.44, 7.51, 24.11], [2.89, 10.01, 24.11], [-0.02, 6.67, 25.3], [0.01, 8.3, 26.35], [4.32, 5.86, 26.31], [1.37, 5.83, 26.47], [2.9, 8.34, 26.6], [2.88, 5.06, 27.89], [3.08, 6.7, 28.64], [-1.37, 9.19, 28.66], [1.46, 9.24, 28.62], [-0.01, 6.76, 28.9], [0.0, 13.35, 7.42], [2.89, 13.38, 7.74], [1.41, 10.83, 7.74], [-1.42, 10.82, 7.74], [-0.0, 10.01, 8.59], [2.89, 11.68, 9.75], [-0.0, 11.71, 10.06], [1.42, 14.16, 10.06], [-1.41, 14.16, 10.05], [-0.0, 13.35, 11.1], [-0.0, 10.01, 12.32], [-1.44, 12.51, 12.32], [1.44, 12.51, 12.32], [2.89, -0.0, 12.32], [2.89, 11.68, 13.55], [2.89, 13.33, 14.58], [1.46, 10.85, 14.58], [-1.46, 10.85, 14.58], [-0.0, 13.35, 14.82], [-0.0, 10.01, 16.03], [-0.0, 11.65, 16.88], [1.47, 14.19, 16.88], [-1.47, 14.19, 16.88], [2.89, 11.68, 17.41], [-0.0, 13.35, 19.02], [2.89, 13.37, 19.55], [1.42, 10.83, 19.55], [-1.42, 10.83, 19.55], [-0.0, 10.01, 20.4], [2.89, 11.68, 21.61], [-0.0, 11.69, 21.85], [1.43, 14.17, 21.85], [-1.43, 14.17, 21.85], [-0.0, 13.35, 22.88], [-0.0, 10.01, 24.11], [-1.44, 12.51, 24.11], [1.44, 12.51, 24.11], [2.89, -0.0, 24.11], [2.89, 11.67, 25.29], [2.93, 13.29, 26.45], [1.46, 10.86, 26.32], [-1.48, 10.84, 26.35], [0.01, 13.32, 26.59], [0.02, 10.02, 27.78], [0.02, 11.66, 28.62], [1.27, 14.41, 28.52], [-1.74, 14.14, 29.15], [2.92, 11.54, 28.89], [-1.51, 10.75, 40.44], [1.38, 10.75, 40.58], [1.38, 10.75, 37.65], [-1.51, 10.74, 37.62], [-1.57, 10.82, 34.75], [1.32, 10.74, 34.79], [1.22, 10.71, 32.03], [-1.65, 10.78, 31.88], [1.38, 1.74, 40.44], [4.27, 1.74, 40.58], [4.27, 1.74, 37.65], [1.38, 1.74, 37.62], [1.45, 1.74, 34.76], [4.33, 1.74, 34.81], [4.46, 1.74, 32.08], [1.56, 1.73, 31.88], [1.38, 13.75, 40.44], [-1.51, 13.75, 40.58], [-1.51, 13.75, 37.65], [1.38, 13.75, 37.62], [1.39, 13.74, 34.7], [-1.5, 13.77, 34.71], [-1.44, 13.86, 31.49], [1.44, 13.74, 31.81], [1.38, 7.74, 40.44], [4.27, 7.74, 40.58], [4.27, 7.74, 37.65], [1.38, 7.74, 37.62], [1.32, 7.68, 34.73], [4.21, 7.76, 34.77], [4.1, 7.82, 31.99], [1.24, 7.73, 31.86], [4.27, 4.74, 40.44], [1.38, 4.74, 40.58], [1.38, 4.74, 37.65], [4.27, 4.74, 37.62], [4.29, 4.76, 34.7], [1.41, 4.72, 34.71], [1.53, 4.61, 31.53], [4.39, 4.74, 31.81]], "relaxed_positions_A": [[0.0, 3.34, 7.42], [2.89, 3.37, 7.74], [1.41, 0.82, 7.74], [4.36, 0.81, 7.74], [5.78, 0.0, 8.59], [2.89, 1.67, 9.75], [-0.0, 1.7, 10.06], [1.42, 4.15, 10.06], [4.37, 4.15, 10.05], [-0.0, 3.34, 11.1], [0.0, 0.0, 12.32], [4.33, 2.5, 12.32], [1.44, 2.5, 12.32], [0.0, 5.0, 12.32], [2.89, 1.67, 13.55], [2.89, 3.32, 14.58], [1.46, 0.84, 14.58], [4.32, 0.84, 14.58], [0.0, 3.34, 14.82], [0.0, 0.0, 16.03], [0.0, 1.64, 16.88], [1.47, 4.18, 16.88], [4.31, 4.18, 16.88], [2.89, 1.67, 17.41], [0.0, 3.34, 19.02], [2.89, 3.36, 19.55], [1.42, 0.82, 19.55], [4.36, 0.82, 19.55], [0.0, 0.0, 20.4], [2.89, 1.67, 21.61], [0.0, 1.68, 21.85], [1.43, 4.16, 21.85], [4.35, 4.16, 21.85], [0.0, 3.34, 22.88], [0.0, 0.0, 24.11], [4.33, 2.5, 24.11], [1.44, 2.5, 24.11], [0.0, 5.0, 24.11], [2.9, 1.65, 25.34], [2.78, 3.27, 26.44], [1.54, 0.75, 26.46], [4.37, 0.89, 26.29], [-0.02, 3.32, 26.61], [2.9, 14.97, 27.92], [0.01, 1.65, 28.61], [1.63, 4.42, 29.2], [4.36, 4.22, 28.51], [2.9, 1.71, 28.91], [2.89, 8.35, 7.42], [0.0, 8.38, 7.74], [4.3, 5.83, 7.74], [1.47, 5.81, 7.74], [2.89, 5.01, 8.59], [-0.0, 6.67, 9.75], [2.89, 6.71, 10.06], [-1.47, 9.16, 10.06], [1.48, 9.16, 10.05], [2.89, 8.34, 11.1], [2.89, 5.0, 12.32], [1.44, 7.51, 12.32], [-1.44, 7.51, 12.32], [2.89, 10.01, 12.32], [0.0, 6.67, 13.55], [0.0, 8.32, 14.58], [4.35, 5.85, 14.58], [1.43, 5.85, 14.58], [2.89, 8.34, 14.82], [2.89, 5.0, 16.03], [2.89, 6.65, 16.88], [-1.42, 9.19, 16.88], [1.42, 9.19, 16.88], [0.0, 6.67, 17.41], [2.89, 8.34, 19.02], [0.0, 8.37, 19.55], [4.31, 5.83, 19.55], [1.47, 5.83, 19.55], [2.89, 5.0, 20.4], [0.0, 6.67, 21.61], [2.89, 6.69, 21.85], [-1.46, 9.17, 21.85], [1.46, 9.17, 21.85], [2.89, 8.34, 22.88], [2.89, 5.0, 24.11], [1.44, 7.51, 24.11], [-1.44, 7.51, 24.11], [2.89, 10.01, 24.11], [-0.02, 6.66, 25.32], [0.01, 8.31, 26.34], [4.32, 5.85, 26.3], [1.37, 5.82, 26.46], [2.9, 8.34, 26.61], [2.86, 5.04, 27.91], [3.08, 6.7, 28.62], [-1.37, 9.18, 28.66], [1.46, 9.24, 28.6], [-0.02, 6.74, 28.93], [0.0, 13.35, 7.42], [2.89, 13.38, 7.74], [1.41, 10.83, 7.74], [-1.42, 10.82, 7.74], [-0.0, 10.01, 8.59], [2.89, 11.68, 9.75], [-0.0, 11.71, 10.06], [1.42, 14.16, 10.06], [-1.41, 14.16, 10.05], [-0.0, 13.35, 11.1], [0.0, 10.01, 12.32], [-1.44, 12.51, 12.32], [1.44, 12.51, 12.32], [2.89, 0.0, 12.32], [2.89, 11.68, 13.55], [2.89, 13.33, 14.58], [1.46, 10.85, 14.58], [-1.46, 10.85, 14.58], [0.0, 13.35, 14.82], [0.0, 10.01, 16.03], [0.0, 11.65, 16.88], [1.47, 14.19, 16.88], [-1.47, 14.19, 16.88], [2.89, 11.68, 17.41], [0.0, 13.35, 19.02], [2.89, 13.37, 19.55], [1.42, 10.83, 19.55], [-1.42, 10.83, 19.55], [0.0, 10.01, 20.4], [2.89, 11.68, 21.61], [0.0, 11.69, 21.85], [1.43, 14.17, 21.85], [-1.43, 14.17, 21.85], [0.0, 13.35, 22.88], [0.0, 10.01, 24.11], [-1.44, 12.51, 24.11], [1.44, 12.51, 24.11], [2.89, 0.0, 24.11], [2.89, 11.67, 25.31], [2.93, 13.29, 26.45], [1.46, 10.86, 26.31], [-1.47, 10.84, 26.34], [0.01, 13.32, 26.62], [0.02, 10.01, 27.79], [0.02, 11.66, 28.61], [1.28, 14.41, 28.51], [-1.75, 14.13, 29.18], [2.92, 11.53, 28.94], [-1.52, 10.75, 40.39], [1.37, 10.75, 40.53], [1.38, 10.75, 37.61], [-1.52, 10.75, 37.58], [-1.57, 10.83, 34.74], [1.32, 10.75, 34.78], [1.21, 10.72, 32.06], [-1.65, 10.76, 31.89], [1.37, 1.74, 40.39], [4.26, 1.74, 40.53], [4.26, 1.74, 37.61], [1.37, 1.74, 37.58], [1.45, 1.74, 34.75], [4.33, 1.74, 34.79], [4.46, 1.74, 32.11], [1.54, 1.73, 31.89], [1.37, 13.75, 40.39], [-1.52, 13.75, 40.53], [-1.51, 13.75, 37.61], [1.37, 13.75, 37.58], [1.39, 13.75, 34.69], [-1.5, 13.77, 34.69], [-1.47, 13.85, 31.59], [1.41, 13.75, 31.77], [1.37, 7.75, 40.39], [4.26, 7.75, 40.53], [4.26, 7.75, 37.61], [1.37, 7.75, 37.58], [1.32, 7.67, 34.73], [4.21, 7.75, 34.76], [4.1, 7.82, 32.02], [1.24, 7.75, 31.85], [4.26, 4.75, 40.39], [1.37, 4.75, 40.53], [1.38, 4.75, 37.61], [4.26, 4.74, 37.58], [4.29, 4.76, 34.69], [1.41, 4.73, 34.69], [1.5, 4.62, 31.63], [4.37, 4.72, 31.78]], "largest_force_eV_per_A": 0.02}, "notes_on_the_results": {"warnings": ["HoAs has few states at its Fermi level, which its faces, strain or doping can therefore move, and it's calculated without spin–orbit coupling."]}, "run_times": ["structure search with the learned potential PET-MAD and D3 (184 atoms): 550 s on 16 vCPUs (AMD EPYC).", "r²SCAN+rVV10 potentials and edges of a bulk crystal in our DFT code (24 atoms): 6 s on 16 vCPUs (AMD EPYC).", "HSE06 band edges of a bulk crystal in our DFT code (24 atoms): 8 s on 60 vCPUs (AMD EPYC).", "r²SCAN+rVV10 relaxation of a slab in our DFT code, 3 runs (40 to 184 atoms): 40 to 1,052 s each on 16 vCPUs (Intel Xeon).", "r²SCAN+rVV10 single point of a slab in our DFT code, 2 runs (144 to 184 atoms): 246 to 565 s each on 60 vCPUs (AMD EPYC, Intel Xeon).", "r²SCAN+rVV10 single point of a slab in our DFT code (40 atoms): 62 s on 16 vCPUs (Intel Xeon)."]}